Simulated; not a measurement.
{"formula": "Cd2SnAs4", "space_group": "Pnma", "property": "lattice thermal conductivity", "of": {"temperature_K": 300}, "method": {"name": "the phonons' Boltzmann equation with three-phonon, four-phonon and isotope scattering, and wave-like tunnelling between branches, on forces from r²SCAN+rVV10", "program": "The DFT code, phono3py 4.13 and FourPhonon 1.3, with our own scripts for the force constants", "known_error": "In our test of r²SCAN near 300 K on 44 crystals that are bonded in three dimensions, it lay typically 13% above single crystals' measured values and 50% above polycrystals', and one in ten was off by a factor of 2."}, "notes": ["The crystal is taken as perfectly ordered, and any mixing of its elements on one kind of site, as in a solid solution, would usually lower the conductivity, and greatly if their masses differ widely.", "The conductivity is a mean over directions, for the perfect lattice as it is at 0 K, whether or not that survives to this temperature.", "The force constants were fitted to the forces in 50 randomly displaced supercells, with Born charges found by perturbation theory with r²SCAN.", "The strongest bonds set the cubic forces' share, which says little of a loosely held atom.", "The carriers' medians are weighted by the heat that each mode carries, and that of the free path needn't be the product of the other two. These medians follow whichever modes still carry the heat, so more scattering can raise them.", "Branches are counted from the lowest at each wavevector.", "The phonons' mesh has 245 wavevectors, and a listed mode's share of the heat is that of all its equivalent wavevectors together. The modes nearest Γ also stand for the longer waves that the mesh misses, so their shares, and those of the lowest frequencies, depend on the mesh.", "Tunnelling between branches is in the conductivity, and is left out of the shares of the heat and of the medians.", "An element's sites are numbered in the order in which the structure lists them.", "Wavevectors q are in the reciprocal axes of the conventional cell.", "The values leave out spin–orbit coupling."], "caution": "The crystal's structure or ground state is in some doubt; see the notes after the results.", "values": {"conductivity_W_per_m_K": 2.6, "conductivity_by_axis_W_per_m_K": {"a": 2.1, "b": 3.2, "c": 2.6}, "isotopically_pure_conductivity_W_per_m_K": 2.7, "conductivity_in_100_nm_grains_W_per_m_K": 1.4, "conductivity_by_axis_within_one_100_nm_grain_W_per_m_K": {"a": 1.0, "b": 1.8, "c": 1.3}, "frequency_below_which_heat_is_carried_in_100_nm_grains_cm-1": {"50%": 32, "90%": 79}, "percent_of_heat_by_the_lowest_three_branches_in_100_nm_grains": 55, "lattice_thermal_diffusivity_mm2_per_s": 1.7, "isochoric_heat_capacity_MJ_per_m3_K": 1.53, "heat_carriers": {"median_free_path_nm": 100, "median_speed_km_per_s": 1.6, "median_lifetime_ps": 59, "percent_of_heat_capacity_that_carries_half_the_heat": 0.42}, "frequency_below_which_heat_is_carried_cm-1": {"50%": 24, "90%": 66}, "percent_of_heat_by_frequency_cm-1": {"0 to 10": 6, "10 to 20": 30, "20 to 30": 32, "30 to 40": 11, "40 to 50": 5, "50 to 60": 3, "60 to 70": 6, "70 to 80": 3, "over 80": 5}, "percent_of_heat_by_branch": {"1": 27, "2": 30, "3": 18, "4": 2, "5": 1, "6": 0, "7 to 84": 21}, "modes_that_carry_the_most_heat": [{"branch": 3, "at": "q = (0, 0, 1/5)", "equivalent_wavevectors": 2, "frequency_cm-1": 19, "speed_km_per_s": 3.6, "lifetime_ps": 99, "percent_of_heat": 3.6}, {"branch": 3, "at": "q = (0, 1/7, 0)", "equivalent_wavevectors": 2, "frequency_cm-1": 24, "speed_km_per_s": 3.5, "lifetime_ps": 77, "percent_of_heat": 3.5}, {"branch": 2, "at": "q = (0, 1/7, 0)", "equivalent_wavevectors": 2, "frequency_cm-1": 13, "speed_km_per_s": 2.1, "lifetime_ps": 210, "percent_of_heat": 3.3}, {"branch": 2, "at": "q = (0, 0, 1/5)", "equivalent_wavevectors": 2, "frequency_cm-1": 10, "speed_km_per_s": 1.9, "lifetime_ps": 310, "percent_of_heat": 3.3}, {"branch": 2, "at": "q = (1/7, 1/7, 1/5)", "equivalent_wavevectors": 8, "frequency_cm-1": 21, "speed_km_per_s": 1.7, "lifetime_ps": 85, "percent_of_heat": 2.6}, {"branch": 2, "at": "q = (1/7, 0, 0)", "equivalent_wavevectors": 2, "frequency_cm-1": 12, "speed_km_per_s": 1.8, "lifetime_ps": 220, "percent_of_heat": 2.6}, {"branch": 3, "at": "q = (1/7, 0, 0)", "equivalent_wavevectors": 2, "frequency_cm-1": 22, "speed_km_per_s": 3.0, "lifetime_ps": 72, "percent_of_heat": 2.6}, {"branch": 1, "at": "q = (0, 0, 1/5)", "equivalent_wavevectors": 2, "frequency_cm-1": 10, "speed_km_per_s": 1.8, "lifetime_ps": 270, "percent_of_heat": 2.5}], "heat_capacity_weighted_anharmonic_linewidth_percent_of_frequency": 1.8, "cubic_forces_at_classical_thermal_displacements_percent_of_harmonic": 19, "four_phonon_percent_of_heat_carrying_phonons_scattering": 14, "tunnelling_percent_of_conductivity": 5}, "structure": {"cell": {"a": 7.297, "b": 7.704, "c": 12.842}, "sites": [["Cd", "8d", 0.086, 0.0305, 0.1279], ["Sn", "4c", 0.4211, 0.25, 0.9152], ["As", "4c", 0.0731, 0.25, 0.961], ["As", "4c", 0.1136, 0.25, 0.4092], ["As", "8d", 0.0575, 0.523, 0.681]], "relaxed_in": "r²SCAN+rVV10", "starting_structure": "a guess, made by putting other elements into another crystal's structure, and relaxing or resizing it with learned potentials"}, "ground_state": {"method": "r²SCAN+rVV10", "program": "dft", "energy_above_hull_meV_per_atom": 15, "magnetic_order": "none"}, "notes_on_the_results": {"notes": ["The conductivity would be 17% higher without four-phonon scattering, and unchanged in the relaxation-time approximation.", "Our own correction for the longest sound waves, which phono3py's mesh samples poorly, gives 17% of the conductivity.", "The grains' walls are taken to scatter every phonon. The conductivity in grains includes 0.12 W/(m K) of tunnelling, which was calculated again with the walls' scattering added to the modes' widths. The values by axis within one grain include tunnelling.", "Tunnelling isn't calculated again for the mean values without four-phonon scattering and with one isotope of each element, but is held at 0.12 W/(m K).", "By the fitted force constants, the lowest optical mode at Γ is 30 cm⁻¹, moving the atoms mostly along b, with 46% of its kinetic energy on As (25% on As3 and 12% on As2), 33% on Cd and 21% on Sn; and the lowest mode of the waves that double the cell, at q = (0, 0, 1/2), is 22 cm⁻¹, moving the atoms mostly along b, with 47% of its kinetic energy on As (24% on As3 and 12% on As2), 34% on Cd and 20% on Sn. Under 40 cm⁻¹ the fit can be off by tens of cm⁻¹, and can hide a weak instability. A mode can be low because its atoms are heavy, so these shares needn't show which atom is held most loosely.", "A separate calculation of its harmonic spectrum, by frozen waves, found no imaginary mode at its own wavevectors.", "The remaining notes are on the crystal's structure and ground state.", "In r²SCAN+rVV10, a gap as narrow as this crystal's is often half the real one, or less."]}, "run_times": {"this_property": ["Drawing of randomly displaced supercells: 1 s on 4 vCPUs (AMD EPYC).", "r²SCAN+rVV10 single point, 54 runs: from 52 s (140 atoms, 6 k-points) to 6.9 min (140 atoms, 12 k-points) on 16 vCPUs, summing to 2.5 h.", "r²SCAN DFPT permittivity and Born charges with their ground state (28 atoms, 75 k-points, further k-points of its own for the field's response): 12 min on 16 vCPUs (Intel Xeon).", "phono3py and FourPhonon, phonon Boltzmann transport with three-phonon scattering and randomly sampled four-phonon processes, after a fit of force constants to given forces (28 atoms, 245 three-phonon q-points): 6.1 min on 16 vCPUs (AMD EPYC).", "Together these used 45 vCPU-hours."]}}